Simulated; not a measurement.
{"series": "Thermal ALD on tetragonal MoSi₂(112) from MoI4", "what_changes": "the co-reactant", "about": "These values are gathered from the members' own records, and the series may have further members that aren't given here. A pair of members is compared in the methods that have both. The methods disagree on it if two put it in opposite orders, each by more than any stated margin, and it's otherwise too close to tell if one is within that margin. Signs are counted likewise. A percentage is null where the mean size is within the margin. Agreement between methods doesn't show that they're right.", "quantities": [{"quantity": "the lowest temperature at which the film grows, limited or not, in K", "methods_and_checks": ["Our own mean-field simulations of thermal ALD on one face of the film, every 25 °C from 50 to 650 °C, with rate constants from plane-wave DFT: rev-vdW-DF2's structures and vibrations, and each functional's single points. The model has only the film's own surface and buries free carbon only where a quantity says so, so it can miss the decomposition that ends a real window. It assumes that by-products never return, so that an uphill cycle can run, that a dose of Si or B limits itself, and that just one layer of a compound film can react in a cycle, and mixes freely. It also assumes that H and a co-reactant's own species don't crowd the precursor's, though in DFT's layers they do. Many windows rest on that, so a note gives rev-vdW-DF2's value with shared crowding where it differs. Each cycle has its own list of steps, whose choice can change a carbon-bearing precursor's growth hundreds of times, and decide whether there is any. A full layer can jam, since a step's products need their whole size in it, which can give a false lack of growth. Growth counts as the film's where it's near its composition, the precursor doesn't go on depositing with its residues, and no one foreign solid stays favoured, with over one atom a nm² of its foreign elements on the face, through all the doses (in unlimited growth, the precursor's) of the last cycle, or of most of the last ones where they swing. One usually is after some dose, so a real film may be impure. Growth doesn't count as self-limited where a longer dose of the precursor, or of a co-reactant with Al or Zn, was found to raise the deposit steeply, to several layers. All four functionals put every checked deposition from a halide, a carbonyl or RuO4 too far uphill, by about half of its enthalpy's mean size, so a lack of growth, or etching, may be false even where they agree. This model missed our pass mark against published processes (70% of each outcome right, and temperatures within 50 K, better than guessing their median and 75% in order). So did an earlier version, whose cases guided its changes. It ran at its own doses, on flat faces, and is fitted to no case, but wasn't built blind to any. Growth counted, self-limited or not, at any temperature that the paper tried, unless one foreign solid stayed favoured. The figures are rev-vdW-DF2's. Its new cases are too few for a pass. Of 6 processes that grew the metal, it grew it in 3, but all of those are just old cases with one more dose. In 6 that grew an oxide or a nitride, it grew no metal, but nothing else either. For 7 precursors, its temperatures of decomposition were a mean 219 K from the published ones (42% of the absolute temperature; +162 K with its sign), or 120 K (23%; +40 K) if their carbon can become graphite, against 85 K for guessing their median. Many of the published ones are only upper bounds, and one is disputed. On the old cases, which are no test of the changes, it grew the metal in 19 of the 24 that did (RPBE in 4, and rev-vdW-DF2 in 2 if every adsorbate crowds every other), and wrongly in 3 of the 11 that didn't. It was off by 78 K (16%; +58 K) in 18 lowest reported temperatures of growth, against 47 K for guessing, and by 267 K (50%; +255 K) in 8 of decomposition, or 126 K (24%; +37 K) with graphite, against 86 K. Temperatures outside 50 to 650 °C count as those ends, and without graphite 9 of the 15 precursors didn't decompose below 650 °C. Most of the processes that grew the metal burn the ligands of Ru, Rh or Ir, and none confirms the model's growth from a chloride, or of a silicide or an aluminide. The model also missed our pass mark on published processes for Co, Cu, Ni, Pt, W and four nitrides, with no silicide or aluminide among them. They were listed beforehand, but the model was then changed after runs on closely related cycles, and a few weren't calculated. In rev-vdW-DF2 it grew the metal in 13 of 15 that did (7 if every adsorbate crowds every other, and 4 in RPBE), though two of those were only a Cu precursor's own decomposition. The count stayed at 13 until more of nitrogen's steps were added, which made it 14, but that came after these results had been seen, so the gain is no test. It grew the metal in just 2 of 12 more that had been set aside as poorer tests. It grew a conducting nitride in 2 of 10 that did, and only from 450 °C. Of 28 that gave an oxide, another nitride or nothing, it wrongly grew the conductor in 11 (4 with that crowding), and nothing in 14. With O₂ or O₃ as the only co-reactant, all 12 processes of Co, Cu, Ni and W really gave oxides, but it gave the metal in 7. It was off by a mean 122 K (23% of the absolute temperature; +89 K with its sign) in 11 lowest reported temperatures of growth, most of all on the nitrides, against 79 K for guessing their median. In 11 temperatures of decomposition, many only bounds and none on Cu or Ni, it was off by 264 K (51%; +264 K), or 135 K (26%; +84 K) with graphite, against 66 K. Those figures count as 650 °C the 2 that didn't grow below that, and the 7 that didn't decompose (1 with graphite)."], "members": [{"member": "Si2Cl6 and then H2", "note": "None up to 923 K in rev-vdW-DF2, r²SCAN+rVV10, optB88-vdW and RPBE. Any metal from the precursor by itself grows at this compound face's rates, though it would soon cover the face, so such growth may be false. MoI3 leaves as fast as its vapour pressure in the model allows at 425 °C in r²SCAN+rVV10. That rate is an upper bound, and the pressure can be several powers of ten off, so any etching, onset or end of growth there is unsure. In rev-vdW-DF2 MoI4's dose is over 10,000 times its vapour pressure at 50 to 75 °C, so it would probably just condense there. The model doesn't let it, so any growth there may be false."}, {"member": "Si2H6", "note": "None up to 923 K in RPBE. With shared crowding, 823 K. At 300 °C rev-vdW-DF2 favours solid MoI2 after MoI4, by 0.14 eV an atom. The model keeps such atoms on top, for another dose to remove, so a real film may be less pure, or that solid. Any metal from the precursor by itself grows at this compound face's rates, though it would soon cover the face, so such growth may be false. MoI3 leaves as fast as its vapour pressure in the model allows at 425 °C in r²SCAN+rVV10. That rate is an upper bound, and the pressure can be several powers of ten off, so any etching, onset or end of growth there is unsure. In rev-vdW-DF2 MoI4's dose is over 10,000 times its vapour pressure at 50 to 75 °C, so it would probably just condense there. The model doesn't let it, so any growth there may be false. Near or below the simulated amounts of Si*, DFT's layers rebuild the face or react, so their saturation is unsure, and a real face may go on reacting.", "rev-vdW-DF2": 473.0, "r²SCAN+rVV10": 498.0, "optB88-vdW": 498.0}, {"member": "Si3H8", "note": "None up to 923 K in RPBE. With shared crowding, 823 K. At 275 °C rev-vdW-DF2 favours solid MoI2 after MoI4, by 0.15 eV an atom. The model keeps such atoms on top, for another dose to remove, so a real film may be less pure, or that solid. Any metal from the precursor by itself grows at this compound face's rates, though it would soon cover the face, so such growth may be false. MoI3 leaves as fast as its vapour pressure in the model allows at 425 °C in r²SCAN+rVV10. That rate is an upper bound, and the pressure can be several powers of ten off, so any etching, onset or end of growth there is unsure. In rev-vdW-DF2 MoI4's dose is over 10,000 times its vapour pressure at 50 to 75 °C, so it would probably just condense there. The model doesn't let it, so any growth there may be false. Near or below the simulated amounts of I* and Si*, DFT's layers rebuild the face or react, so their saturation is unsure, and a real face may go on reacting.", "rev-vdW-DF2": 423.0, "r²SCAN+rVV10": 473.0, "optB88-vdW": 473.0}, {"member": "SiCl4 and then H2", "note": "None up to 923 K in rev-vdW-DF2, r²SCAN+rVV10, optB88-vdW and RPBE. Any metal from the precursor by itself grows at this compound face's rates, though it would soon cover the face, so such growth may be false. MoI3 leaves as fast as its vapour pressure in the model allows at 425 °C in r²SCAN+rVV10. That rate is an upper bound, and the pressure can be several powers of ten off, so any etching, onset or end of growth there is unsure. In rev-vdW-DF2 MoI4's dose is over 10,000 times its vapour pressure at 50 to 75 °C, so it would probably just condense there. The model doesn't let it, so any growth there may be false."}, {"member": "SiH2I2", "note": "None up to 923 K in RPBE. With shared crowding, none. At 300 °C rev-vdW-DF2 favours solid MoI2 after MoI4, by 0.14 eV an atom. The model keeps such atoms on top, for another dose to remove, so a real film may be less pure, or that solid. Any metal from the precursor by itself grows at this compound face's rates, though it would soon cover the face, so such growth may be false. MoI3 leaves as fast as its vapour pressure in the model allows at 425 °C in r²SCAN+rVV10. That rate is an upper bound, and the pressure can be several powers of ten off, so any etching, onset or end of growth there is unsure. In rev-vdW-DF2 MoI4's dose is over 10,000 times its vapour pressure at 50 to 75 °C, so it would probably just condense there. The model doesn't let it, so any growth there may be false. Near or below the simulated amounts of I* and Si*, DFT's layers rebuild the face or react, so their saturation is unsure, and a real face may go on reacting.", "rev-vdW-DF2": 473.0, "r²SCAN+rVV10": 498.0, "optB88-vdW": 473.0}, {"member": "SiH3CH3", "note": "None up to 923 K in RPBE. With shared crowding, none. At 350 °C rev-vdW-DF2 favours solid MoI2 after MoI4, by 0.12 eV an atom; and SiC after SiH3CH3, by 0.69 eV an atom. The model keeps such atoms on top, for another dose to remove, so a real film may be less pure, or that solid. Any metal from the precursor by itself grows at this compound face's rates, though it would soon cover the face, so such growth may be false. MoI3 leaves as fast as its vapour pressure in the model allows at 425 °C in r²SCAN+rVV10. That rate is an upper bound, and the pressure can be several powers of ten off, so any etching, onset or end of growth there is unsure. In rev-vdW-DF2 MoI4's dose is over 10,000 times its vapour pressure at 50 to 75 °C, so it would probably just condense there. The model doesn't let it, so any growth there may be false. At 325 °C in r²SCAN+rVV10 the cycles don't settle, but swing, and their mean is given. Such swings need the model's uniform layer, and may not be real. Near or below the simulated amounts of CHC* and Si*, DFT's layers rebuild the face or react, so their saturation is unsure, and a real face may go on reacting.", "rev-vdW-DF2": 573.0, "r²SCAN+rVV10": 598.0, "optB88-vdW": 598.0}, {"member": "SiH3Cl", "note": "None up to 923 K in rev-vdW-DF2, r²SCAN+rVV10, optB88-vdW and RPBE. Any metal from the precursor by itself grows at this compound face's rates, though it would soon cover the face, so such growth may be false. MoI3 leaves as fast as its vapour pressure in the model allows at 425 °C in r²SCAN+rVV10. That rate is an upper bound, and the pressure can be several powers of ten off, so any etching, onset or end of growth there is unsure. In rev-vdW-DF2 MoI4's dose is over 10,000 times its vapour pressure at 50 to 75 °C, so it would probably just condense there. The model doesn't let it, so any growth there may be false. At 375 to 400 °C in optB88-vdW the cycles don't settle, but swing, and their mean is given. Such swings need the model's uniform layer, and may not be real. In rev-vdW-DF2 at 325 to 400 °C a dose converts or removes nearly all of the main solid in the one layer within reach, so with a deeper reach it might go on."}, {"member": "SiH3N(CH3)2", "note": "None up to 923 K in RPBE. With shared crowding, 823 K. At 275 °C rev-vdW-DF2 favours solid MoI2 after MoI4, by 0.15 eV an atom. The model keeps such atoms on top, for another dose to remove, so a real film may be less pure, or that solid. Any metal from the precursor by itself grows at this compound face's rates, though it would soon cover the face, so such growth may be false. MoI3 leaves as fast as its vapour pressure in the model allows at 425 °C in r²SCAN+rVV10. That rate is an upper bound, and the pressure can be several powers of ten off, so any etching, onset or end of growth there is unsure. In rev-vdW-DF2 MoI4's dose is over 10,000 times its vapour pressure at 50 to 75 °C, so it would probably just condense there. The model doesn't let it, so any growth there may be false. Near or below the simulated amounts of Si*, DFT's layers rebuild the face or react, so their saturation is unsure, and a real face may go on reacting.", "rev-vdW-DF2": 448.0, "optB88-vdW": 473.0}, {"member": "SiH4", "note": "None up to 923 K in RPBE. With shared crowding, 823 K. At 325 °C rev-vdW-DF2 favours solid MoI2 after MoI4, by 0.13 eV an atom. The model keeps such atoms on top, for another dose to remove, so a real film may be less pure, or that solid. Any metal from the precursor by itself grows at this compound face's rates, though it would soon cover the face, so such growth may be false. MoI3 leaves as fast as its vapour pressure in the model allows at 425 °C in r²SCAN+rVV10. That rate is an upper bound, and the pressure can be several powers of ten off, so any etching, onset or end of growth there is unsure. In rev-vdW-DF2 MoI4's dose is over 10,000 times its vapour pressure at 50 to 75 °C, so it would probably just condense there. The model doesn't let it, so any growth there may be false. Near or below the simulated amounts of Si*, DFT's layers rebuild the face or react, so their saturation is unsure, and a real face may go on reacting.", "rev-vdW-DF2": 548.0, "optB88-vdW": 598.0}, {"member": "SiH4 and then H2", "note": "None up to 923 K in RPBE. With shared crowding, 823 K. At 325 °C rev-vdW-DF2 favours solid MoI2 after MoI4, by 0.13 eV an atom. The model keeps such atoms on top, for another dose to remove, so a real film may be less pure, or that solid. Any metal from the precursor by itself grows at this compound face's rates, though it would soon cover the face, so such growth may be false. MoI3 leaves as fast as its vapour pressure in the model allows at 425 °C in r²SCAN+rVV10. That rate is an upper bound, and the pressure can be several powers of ten off, so any etching, onset or end of growth there is unsure. In rev-vdW-DF2 MoI4's dose is over 10,000 times its vapour pressure at 50 to 75 °C, so it would probably just condense there. The model doesn't let it, so any growth there may be false. Near or below the simulated amounts of Si*, DFT's layers rebuild the face or react, so their saturation is unsure, and a real face may go on reacting.", "rev-vdW-DF2": 548.0, "optB88-vdW": 598.0}, {"member": "SiHCl3 and then H2", "note": "None up to 923 K in rev-vdW-DF2, r²SCAN+rVV10, optB88-vdW and RPBE. Any metal from the precursor by itself grows at this compound face's rates, though it would soon cover the face, so such growth may be false. MoI3 leaves as fast as its vapour pressure in the model allows at 425 °C in r²SCAN+rVV10. That rate is an upper bound, and the pressure can be several powers of ten off, so any etching, onset or end of growth there is unsure. In rev-vdW-DF2 MoI4's dose is over 10,000 times its vapour pressure at 50 to 75 °C, so it would probably just condense there. The model doesn't let it, so any growth there may be false."}]}, {"quantity": "the width of the film's window of self-limited growth up to 400 °C, in K (25 for each temperature in it)", "methods_and_checks": ["Our own mean-field simulations of thermal ALD on one face of the film, every 25 °C from 50 to 650 °C, with rate constants from plane-wave DFT: rev-vdW-DF2's structures and vibrations, and each functional's single points. The model has only the film's own surface and buries free carbon only where a quantity says so, so it can miss the decomposition that ends a real window. It assumes that by-products never return, so that an uphill cycle can run, that a dose of Si or B limits itself, and that just one layer of a compound film can react in a cycle, and mixes freely. It also assumes that H and a co-reactant's own species don't crowd the precursor's, though in DFT's layers they do. Many windows rest on that, so a note gives rev-vdW-DF2's value with shared crowding where it differs. Each cycle has its own list of steps, whose choice can change a carbon-bearing precursor's growth hundreds of times, and decide whether there is any. A full layer can jam, since a step's products need their whole size in it, which can give a false lack of growth. Growth counts as the film's where it's near its composition, the precursor doesn't go on depositing with its residues, and no one foreign solid stays favoured, with over one atom a nm² of its foreign elements on the face, through all the doses (in unlimited growth, the precursor's) of the last cycle, or of most of the last ones where they swing. One usually is after some dose, so a real film may be impure. Growth doesn't count as self-limited where a longer dose of the precursor, or of a co-reactant with Al or Zn, was found to raise the deposit steeply, to several layers. All four functionals put every checked deposition from a halide, a carbonyl or RuO4 too far uphill, by about half of its enthalpy's mean size, so a lack of growth, or etching, may be false even where they agree. This model missed our pass mark against published processes (70% of each outcome right, and temperatures within 50 K, better than guessing their median and 75% in order). So did an earlier version, whose cases guided its changes. It ran at its own doses, on flat faces, and is fitted to no case, but wasn't built blind to any. Growth counted, self-limited or not, at any temperature that the paper tried, unless one foreign solid stayed favoured. The figures are rev-vdW-DF2's. Its new cases are too few for a pass. Of 6 processes that grew the metal, it grew it in 3, but all of those are just old cases with one more dose. In 6 that grew an oxide or a nitride, it grew no metal, but nothing else either. For 7 precursors, its temperatures of decomposition were a mean 219 K from the published ones (42% of the absolute temperature; +162 K with its sign), or 120 K (23%; +40 K) if their carbon can become graphite, against 85 K for guessing their median. Many of the published ones are only upper bounds, and one is disputed. On the old cases, which are no test of the changes, it grew the metal in 19 of the 24 that did (RPBE in 4, and rev-vdW-DF2 in 2 if every adsorbate crowds every other), and wrongly in 3 of the 11 that didn't. It was off by 78 K (16%; +58 K) in 18 lowest reported temperatures of growth, against 47 K for guessing, and by 267 K (50%; +255 K) in 8 of decomposition, or 126 K (24%; +37 K) with graphite, against 86 K. Temperatures outside 50 to 650 °C count as those ends, and without graphite 9 of the 15 precursors didn't decompose below 650 °C. Most of the processes that grew the metal burn the ligands of Ru, Rh or Ir, and none confirms the model's growth from a chloride, or of a silicide or an aluminide. The model also missed our pass mark on published processes for Co, Cu, Ni, Pt, W and four nitrides, with no silicide or aluminide among them. They were listed beforehand, but the model was then changed after runs on closely related cycles, and a few weren't calculated. In rev-vdW-DF2 it grew the metal in 13 of 15 that did (7 if every adsorbate crowds every other, and 4 in RPBE), though two of those were only a Cu precursor's own decomposition. The count stayed at 13 until more of nitrogen's steps were added, which made it 14, but that came after these results had been seen, so the gain is no test. It grew the metal in just 2 of 12 more that had been set aside as poorer tests. It grew a conducting nitride in 2 of 10 that did, and only from 450 °C. Of 28 that gave an oxide, another nitride or nothing, it wrongly grew the conductor in 11 (4 with that crowding), and nothing in 14. With O₂ or O₃ as the only co-reactant, all 12 processes of Co, Cu, Ni and W really gave oxides, but it gave the metal in 7. It was off by a mean 122 K (23% of the absolute temperature; +89 K with its sign) in 11 lowest reported temperatures of growth, most of all on the nitrides, against 79 K for guessing their median. In 11 temperatures of decomposition, many only bounds and none on Cu or Ni, it was off by 264 K (51%; +264 K), or 135 K (26%; +84 K) with graphite, against 66 K. Those figures count as 650 °C the 2 that didn't grow below that, and the 7 that didn't decompose (1 with graphite)."], "members": [{"member": "Si2Cl6 and then H2", "note": "Any metal from the precursor by itself grows at this compound face's rates, though it would soon cover the face, so such growth may be false. MoI3 leaves as fast as its vapour pressure in the model allows at 425 °C in r²SCAN+rVV10. That rate is an upper bound, and the pressure can be several powers of ten off, so any etching, onset or end of growth there is unsure. In rev-vdW-DF2 MoI4's dose is over 10,000 times its vapour pressure at 50 to 75 °C, so it would probably just condense there. The model doesn't let it, so any growth there may be false.", "rev-vdW-DF2": 0.0, "r²SCAN+rVV10": 0.0, "optB88-vdW": 0.0, "RPBE": 0.0}, {"member": "Si2H6", "note": "With shared crowding, 0 K. At 300 °C rev-vdW-DF2 favours solid MoI2 after MoI4, by 0.14 eV an atom. The model keeps such atoms on top, for another dose to remove, so a real film may be less pure, or that solid. Any metal from the precursor by itself grows at this compound face's rates, though it would soon cover the face, so such growth may be false. MoI3 leaves as fast as its vapour pressure in the model allows at 425 °C in r²SCAN+rVV10. That rate is an upper bound, and the pressure can be several powers of ten off, so any etching, onset or end of growth there is unsure. In rev-vdW-DF2 MoI4's dose is over 10,000 times its vapour pressure at 50 to 75 °C, so it would probably just condense there. The model doesn't let it, so any growth there may be false. Near or below the simulated amounts of Si*, DFT's layers rebuild the face or react, so their saturation is unsure, and a real face may go on reacting.", "RPBE": 0.0}, {"member": "Si3H8", "note": "With shared crowding, 0 K. At 275 °C rev-vdW-DF2 favours solid MoI2 after MoI4, by 0.15 eV an atom. The model keeps such atoms on top, for another dose to remove, so a real film may be less pure, or that solid. Any metal from the precursor by itself grows at this compound face's rates, though it would soon cover the face, so such growth may be false. MoI3 leaves as fast as its vapour pressure in the model allows at 425 °C in r²SCAN+rVV10. That rate is an upper bound, and the pressure can be several powers of ten off, so any etching, onset or end of growth there is unsure. In rev-vdW-DF2 MoI4's dose is over 10,000 times its vapour pressure at 50 to 75 °C, so it would probably just condense there. The model doesn't let it, so any growth there may be false. Near or below the simulated amounts of I* and Si*, DFT's layers rebuild the face or react, so their saturation is unsure, and a real face may go on reacting.", "RPBE": 0.0}, {"member": "SiCl4 and then H2", "note": "Any metal from the precursor by itself grows at this compound face's rates, though it would soon cover the face, so such growth may be false. MoI3 leaves as fast as its vapour pressure in the model allows at 425 °C in r²SCAN+rVV10. That rate is an upper bound, and the pressure can be several powers of ten off, so any etching, onset or end of growth there is unsure. In rev-vdW-DF2 MoI4's dose is over 10,000 times its vapour pressure at 50 to 75 °C, so it would probably just condense there. The model doesn't let it, so any growth there may be false.", "rev-vdW-DF2": 0.0, "r²SCAN+rVV10": 0.0, "optB88-vdW": 0.0, "RPBE": 0.0}, {"member": "SiH2I2", "note": "With shared crowding, 0 K. At 300 °C rev-vdW-DF2 favours solid MoI2 after MoI4, by 0.14 eV an atom. The model keeps such atoms on top, for another dose to remove, so a real film may be less pure, or that solid. Any metal from the precursor by itself grows at this compound face's rates, though it would soon cover the face, so such growth may be false. MoI3 leaves as fast as its vapour pressure in the model allows at 425 °C in r²SCAN+rVV10. That rate is an upper bound, and the pressure can be several powers of ten off, so any etching, onset or end of growth there is unsure. In rev-vdW-DF2 MoI4's dose is over 10,000 times its vapour pressure at 50 to 75 °C, so it would probably just condense there. The model doesn't let it, so any growth there may be false. Near or below the simulated amounts of I* and Si*, DFT's layers rebuild the face or react, so their saturation is unsure, and a real face may go on reacting.", "RPBE": 0.0}, {"member": "SiH3CH3", "note": "With shared crowding, 0 K. At 350 °C rev-vdW-DF2 favours solid MoI2 after MoI4, by 0.12 eV an atom; and SiC after SiH3CH3, by 0.69 eV an atom. The model keeps such atoms on top, for another dose to remove, so a real film may be less pure, or that solid. Any metal from the precursor by itself grows at this compound face's rates, though it would soon cover the face, so such growth may be false. MoI3 leaves as fast as its vapour pressure in the model allows at 425 °C in r²SCAN+rVV10. That rate is an upper bound, and the pressure can be several powers of ten off, so any etching, onset or end of growth there is unsure. In rev-vdW-DF2 MoI4's dose is over 10,000 times its vapour pressure at 50 to 75 °C, so it would probably just condense there. The model doesn't let it, so any growth there may be false. At 325 °C in r²SCAN+rVV10 the cycles don't settle, but swing, and their mean is given. Such swings need the model's uniform layer, and may not be real. Near or below the simulated amounts of CHC* and Si*, DFT's layers rebuild the face or react, so their saturation is unsure, and a real face may go on reacting.", "RPBE": 0.0}, {"member": "SiH3Cl", "note": "Any metal from the precursor by itself grows at this compound face's rates, though it would soon cover the face, so such growth may be false. MoI3 leaves as fast as its vapour pressure in the model allows at 425 °C in r²SCAN+rVV10. That rate is an upper bound, and the pressure can be several powers of ten off, so any etching, onset or end of growth there is unsure. In rev-vdW-DF2 MoI4's dose is over 10,000 times its vapour pressure at 50 to 75 °C, so it would probably just condense there. The model doesn't let it, so any growth there may be false. At 375 to 400 °C in optB88-vdW the cycles don't settle, but swing, and their mean is given. Such swings need the model's uniform layer, and may not be real. In rev-vdW-DF2 at 325 to 400 °C a dose converts or removes nearly all of the main solid in the one layer within reach, so with a deeper reach it might go on.", "rev-vdW-DF2": 0.0, "r²SCAN+rVV10": 0.0, "optB88-vdW": 0.0, "RPBE": 0.0}, {"member": "SiH3N(CH3)2", "note": "With shared crowding, 0 K. At 275 °C rev-vdW-DF2 favours solid MoI2 after MoI4, by 0.15 eV an atom. The model keeps such atoms on top, for another dose to remove, so a real film may be less pure, or that solid. Any metal from the precursor by itself grows at this compound face's rates, though it would soon cover the face, so such growth may be false. MoI3 leaves as fast as its vapour pressure in the model allows at 425 °C in r²SCAN+rVV10. That rate is an upper bound, and the pressure can be several powers of ten off, so any etching, onset or end of growth there is unsure. In rev-vdW-DF2 MoI4's dose is over 10,000 times its vapour pressure at 50 to 75 °C, so it would probably just condense there. The model doesn't let it, so any growth there may be false. Near or below the simulated amounts of Si*, DFT's layers rebuild the face or react, so their saturation is unsure, and a real face may go on reacting.", "RPBE": 0.0}, {"member": "SiH4", "note": "With shared crowding, 0 K. At 325 °C rev-vdW-DF2 favours solid MoI2 after MoI4, by 0.13 eV an atom. The model keeps such atoms on top, for another dose to remove, so a real film may be less pure, or that solid. Any metal from the precursor by itself grows at this compound face's rates, though it would soon cover the face, so such growth may be false. MoI3 leaves as fast as its vapour pressure in the model allows at 425 °C in r²SCAN+rVV10. That rate is an upper bound, and the pressure can be several powers of ten off, so any etching, onset or end of growth there is unsure. In rev-vdW-DF2 MoI4's dose is over 10,000 times its vapour pressure at 50 to 75 °C, so it would probably just condense there. The model doesn't let it, so any growth there may be false. Near or below the simulated amounts of Si*, DFT's layers rebuild the face or react, so their saturation is unsure, and a real face may go on reacting.", "RPBE": 0.0}, {"member": "SiH4 and then H2", "note": "With shared crowding, 0 K. At 325 °C rev-vdW-DF2 favours solid MoI2 after MoI4, by 0.13 eV an atom. The model keeps such atoms on top, for another dose to remove, so a real film may be less pure, or that solid. Any metal from the precursor by itself grows at this compound face's rates, though it would soon cover the face, so such growth may be false. MoI3 leaves as fast as its vapour pressure in the model allows at 425 °C in r²SCAN+rVV10. That rate is an upper bound, and the pressure can be several powers of ten off, so any etching, onset or end of growth there is unsure. In rev-vdW-DF2 MoI4's dose is over 10,000 times its vapour pressure at 50 to 75 °C, so it would probably just condense there. The model doesn't let it, so any growth there may be false. Near or below the simulated amounts of Si*, DFT's layers rebuild the face or react, so their saturation is unsure, and a real face may go on reacting.", "RPBE": 0.0}, {"member": "SiHCl3 and then H2", "note": "Any metal from the precursor by itself grows at this compound face's rates, though it would soon cover the face, so such growth may be false. MoI3 leaves as fast as its vapour pressure in the model allows at 425 °C in r²SCAN+rVV10. That rate is an upper bound, and the pressure can be several powers of ten off, so any etching, onset or end of growth there is unsure. In rev-vdW-DF2 MoI4's dose is over 10,000 times its vapour pressure at 50 to 75 °C, so it would probably just condense there. The model doesn't let it, so any growth there may be false.", "rev-vdW-DF2": 0.0, "r²SCAN+rVV10": 0.0, "optB88-vdW": 0.0, "RPBE": 0.0}]}]}